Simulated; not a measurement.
{"formula": "MoN", "space_group": "Pnma", "property": "phonon spectrum", "method": {"name": "harmonic phonons by finite displacements in r²SCAN", "program": "Our DFT code for the forces and phonopy 4.13 for the interpolation, with our own scripts for the force constants and sums", "known_error": "In our tests of r²SCAN, 11 of 136 crystals with a measured structure had an imaginary mode, and in 7 crystals whose lowest mode was at 20i to 73i cm⁻¹, VASP's lay within 9 cm⁻¹ of it."}, "notes": ["The force constants are from frozen waves at 10 distinct wavevectors, on a superlattice that is at least 11 Å across.", "The electrons are smeared by 0.15 eV, which weakens any anomaly that comes from the Fermi surface.", "The zone's boundary is listed only where a wave doubles the cell.", "In a metal an imaginary mode can depend on the functional: in our test on a compound without moments, one of about 70i cm⁻¹ in r²SCAN was a real 75 in PBEsol.", "The k-points can move a metal's low modes far: in our tests a denser mesh raised one by half in one metal, and made a large imaginary one real in another.", "The dispersion's lines are in the reciprocal axes of the conventional cell, and run from Γ up to the wave that doubles the primitive cell. A point with * is interpolated, which is least sure for the lowest branches, and can make a real mode imaginary.", "A negative frequency is an imaginary one.", "Wavevectors q are in the reciprocal axes of the conventional cell.", "The remaining notes are on the crystal's structure and ground state.", "A measured crystal that otherwise matches it is reported with a distortion to a lower symmetry, which the calculated one lacks."], "caution": "Some of these results are doubtful; see the notes after them.", "structure": {"cell": {"a": 5.617, "b": 2.854, "c": 5.018}, "sites": [["Mo", "4c", 0.0022, 0.25, 0.2221], ["N", "4c", 0.2333, 0.25, 0.582]], "relaxed_in": "r²SCAN", "starting_structure": "a guess, made by putting other elements into a known structure and scaling its cell"}, "values": {"has_imaginary_modes": true, "most_imaginary_frequency_cm-1": -111, "most_imaginary_at": "q = (0, 1/2, 1/2)", "highest_frequency_cm-1": 648, "optical_frequencies_at_gamma_cm-1": [165, 174, 175, 184, 229, 251, 290, 314, 330, 467, 482, 487, 496, 503, 514, 520, 537, 541, 579, 603, 648], "frequencies_at_zone_boundary_cm-1": {"q = (0, 1/2, 1/2)": [-111, -111, 31, 31, 168, 168, 198, 198, 227, 227, 274, 274, 452, 452, 456, 456, 523, 523, 558, 558, 588, 588, 607, 607], "q = (1/2, 1/2, 0)": [-104, -104, -104, -104, 224, 224, 224, 224, 255, 255, 255, 255, 442, 442, 442, 442, 554, 554, 554, 554, 582, 582, 582, 582], "q = (0, 1/2, 0)": [-92, -92, 138, 138, 179, 179, 220, 220, 227, 227, 269, 269, 460, 460, 467, 467, 521, 521, 526, 526, 586, 586, 595, 595], "q = (1/2, 1/2, 1/2)": [73, 73, 73, 73, 206, 206, 206, 206, 249, 249, 249, 249, 474, 474, 474, 474, 545, 545, 545, 545, 581, 581, 581, 581], "q = (1/2, 0, 0)": [136, 136, 143, 143, 210, 210, 234, 234, 261, 261, 278, 278, 478, 478, 500, 500, 510, 510, 524, 524, 570, 570, 601, 601], "q = (0, 0, 1/2)": [136, 136, 149, 149, 178, 178, 222, 222, 282, 282, 311, 311, 479, 479, 490, 490, 509, 509, 525, 525, 535, 535, 623, 623], "q = (1/2, 0, 1/2)": [157, 157, 160, 160, 216, 216, 235, 235, 249, 249, 308, 308, 473, 473, 494, 494, 499, 499, 514, 514, 586, 586, 612, 612]}, "dispersion_cm-1": {"(ζ, 0, 0)": {"ζ = 0": [0, 0, 0, 165, 174, 175, 184, 229, 251, 290, 314, 330, 467, 482, 487, 496, 503, 514, 520, 537, 541, 579, 603, 648], "ζ = 1/8*": [42, 43, 66, 163, 173, 185, 186, 228, 253, 288, 311, 325, 467, 482, 494, 497, 502, 512, 520, 538, 540, 579, 600, 645], "ζ = 1/4*": [80, 83, 129, 159, 169, 192, 207, 224, 259, 282, 303, 309, 469, 483, 499, 502, 506, 507, 519, 536, 542, 581, 593, 635], "ζ = 3/8*": [112, 117, 151, 159, 186, 201, 218, 235, 267, 268, 285, 291, 473, 482, 500, 503, 505, 515, 516, 531, 555, 582, 587, 619], "ζ = 1/2": [136, 136, 143, 143, 210, 210, 234, 234, 261, 261, 278, 278, 478, 478, 500, 500, 510, 510, 524, 524, 570, 570, 601, 601]}, "(0, ζ, 0)": {"ζ = 0": [0, 0, 0, 165, 174, 175, 184, 229, 251, 290, 314, 330, 467, 482, 487, 496, 503, 514, 520, 537, 541, 579, 603, 648], "ζ = 1/8*": [71, 77, 125, 171, 179, 191, 214, 229, 244, 288, 306, 322, 456, 481, 486, 496, 500, 509, 527, 538, 549, 579, 594, 634], "ζ = 1/4*": [132, 133, 162, 188, 189, 194, 200, 238, 240, 277, 290, 305, 440, 468, 477, 495, 512, 526, 533, 548, 551, 573, 582, 599], "ζ = 3/8*": [67, 114, 143, 163, 188, 193, 195, 217, 229, 258, 267, 285, 444, 460, 466, 486, 515, 529, 545, 556, 559, 571, 577, 593], "ζ = 1/2": [-92, -92, 138, 138, 179, 179, 220, 220, 227, 227, 269, 269, 460, 460, 467, 467, 521, 521, 526, 526, 586, 586, 595, 595]}, "(0, 0, ζ)": {"ζ = 0": [0, 0, 0, 165, 174, 175, 184, 229, 251, 290, 314, 330, 467, 482, 487, 496, 503, 514, 520, 537, 541, 579, 603, 648], "ζ = 1/8*": [36, 44, 66, 167, 175, 175, 186, 230, 250, 292, 314, 328, 469, 483, 488, 494, 496, 519, 521, 538, 538, 574, 603, 646], "ζ = 1/4*": [72, 86, 124, 171, 173, 174, 195, 231, 252, 295, 313, 323, 476, 485, 487, 489, 491, 522, 523, 531, 538, 561, 605, 641], "ζ = 3/8*": [106, 121, 158, 163, 167, 178, 209, 229, 262, 295, 309, 317, 480, 483, 486, 488, 497, 522, 523, 525, 535, 545, 612, 633], "ζ = 1/2": [136, 136, 149, 149, 178, 178, 222, 222, 282, 282, 311, 311, 479, 479, 490, 490, 509, 509, 525, 525, 535, 535, 623, 623]}}, "density_of_states": {"bin_width_cm-1": 40, "percent_of_modes": [0, 1, 3, 6, 11, 12, 9, 6, 0, 0, 0, 12, 12, 10, 11, 4, 0], "percent_imaginary": 1.4}, "mean_frequency_cm-1": null, "zero_point_energy_meV_per_atom": null, "vibrational_entropy_J_per_K_mol_atoms": null, "isochoric_heat_capacity_J_per_K_mol_atoms": null}, "ground_state": {"method": "r²SCAN", "program": "our DFT code", "energy_above_hull_meV_per_atom": 30, "magnetic_order": "none"}, "notes_on_the_results": {"notes": ["The imaginary modes weren't calculated again with more k-points, although too few can make one where the bands are steep.", "There are imaginary modes at 3 of the 10 wavevectors that were calculated. The lowest calculated mode is 111i cm⁻¹ at q = (0, 1/2, 1/2). It has 95% of its kinetic energy on Mo, and moves the atoms mostly along b. Mo moves furthest. So the crystal, as calculated, would distort at 0 K, unless zero-point motion prevents it. Heat can make such a structure stable, which harmonic phonons can't show.", "The sums over the modes don't count as values, since they need every mode to be real. With every imaginary mode, which is 1.4% of all, taken as a real one of the same size, the sums over the zone give a mean frequency of 366 cm⁻¹, a zero-point energy of 68.1 meV per atom, and at 298 K an entropy of 17.8 and a heat capacity of 18.9 J/(K·mol of atoms). The lowest gap in the spectrum runs from 330 to 433 cm⁻¹."]}, "run_times": {"this_property": ["Our DFT code, r²SCAN single point (8 atoms, 1,152 k-points): 26 s on 4 vCPUs (Intel Xeon).", "Our DFT code, r²SCAN single point, 44 runs: from 23 s (16 atoms, 576 k-points) to 3.0 min (32 atoms, 288 k-points) on 16 vCPUs, summing to 50 min.", "phonopy, phonon spectrum and thermal properties from given force constants (8 atoms): 2 s on 4 vCPUs (AMD EPYC).", "phonopy, phonon density of states from given force constants (8 atoms): 1 s on 4 vCPUs (AMD EPYC).", "phonopy, phonon dispersion from given force constants (8 atoms): 2 s on 4 vCPUs (AMD EPYC).", "Together these used 13 vCPU-hours."]}}